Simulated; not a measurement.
{"property": "local vibrational modes of a defect", "host": "bixbyite Y₂O₃", "formula": "Y2O3", "defect": "N on a site of O paired with N on a site of O", "symbol": "N_O–N_O", "charge": "+1", "space_group_of_the_host": "Ia-3", "series": ["Local modes of N on a site of O paired with another defect, in bixbyite Y₂O₃", "Local modes of N_O–N_O in bixbyite Y₂O₃, by charge", "Local modes of N_O–N_O(+1) across hosts"], "method": "Every value is calculated by DFT, and not measured, in the plane-wave PAW program VASP 6.6.1, and is in the meta-GGA r²SCAN unless it's under another method's name. The cell has 80 sites, on the lattice of r²SCAN in our DFT code, with one mean-value k-point, a cutoff of 500 eV and the PAW files N_GW_new, O_GW_new and Y_sv. Its charge has a uniform background, and its forces no correction for that. Each run began with a rough one in PBEsol, from neutral atoms, whose mismatch in charge can set off a BRMIX warning there. The form and spin that it starts from were the lowest at this charge in HSE06, in a search of many sites, shapes and spins in our DFT code, on an earlier build, in which this charge is stable for some Fermi levels. That leaves out states whose carrier spreads into the host's bands. Such a search misses a lower form in about 4% of cases. r²SCAN relaxed that start, and moved each light atom (N#2 and N#1) by ±0.02 Å along three axes. The other force constants began as the perfect supercell's in r²SCAN, with guessed springs for new bonds. Those that a local mode needs were then calculated, by further moves along it, until at least 95% of it lay along calculated moves. That analysis is by our own code. To compare methods, the screened hybrid HSE06 and the GGAs PBEsol and RPBE were each set to relax the defect in that cell, and to move it there along the highest of those modes, up to three (only the highest of a degenerate set), allowing for a small change in their shape. All keep that one lattice. Each method's own would change its values. There is no dispersion term, spin–orbit coupling, temperature or zero-point expansion of the lattice.", "lab_check": "For modes of heavier atoms, r²SCAN passed a check against 45 measured lines in semiconductors, with none in an oxide. It found no mode for one. Its harmonic values of the rest were 2.0% off on average and 9% at worst, and its changes between defects in one host were 8% off, with the right sign in 269 of the 270 that were over 3%. HSE06 was about 2% off, and PBEsol and RPBE 3 to 4% too low. Over both H and heavier atoms, 45 isotope shifts were 4.6% off. Most of the measured lines were read in abstracts, reviews and tables, and no mode in a gap of the host's bands was among them.", "known_error": "In 95 defects in oxides, nitrides and other crystals with wide gaps, a cell of about twice this size changed local modes by 0.5% on average and 2.6% at most, but for one that relaxed otherwise. A 2×2×2 k-mesh changed those of about 120 defects by 0.2% on average and 3% at most. Harder PAW files at 950 eV changed 115 defects' modes by 0.5% on average and 7% at most. Moving every atom changed three defects' by at most 0.2%. A mode near a band's edge can count as local in one cell and not in another, and one can be missed if it's weakly localised, above all in a gap, or if it lies mostly on a displaced neighbour. Under 1,000 cm⁻¹ HSE06's values, which come from its forces, are now and then rough. ", "definitions": "A local mode here lies outside the perfect crystal's phonon bands (over 1% above their top, or in a gap and 2.5% clear of them), and has at least 30% of its kinetic energy on the light atoms and their neighbours. The defect's other atoms may have modes of their own, which are given apart, and only where they were calculated and lie over 2% above the bands. The point group is that of the atoms within about 3 Å of the defect, to 0.05 Å. Modes that it makes degenerate are given as one, at their mean, since the cell's shape and its k-points can split them, and can lower the point group too. Wavenumbers are harmonic unless they're called anharmonic, and are for each element's commonest isotope. Whether a mode shows in infrared absorption or Raman scattering isn't calculated. A light atom's force constants and own wavenumbers are with every other atom held, along its three principal axes, and aren't lines of a spectrum. Its quartiles are those of the wavenumbers among which its kinetic energy along that axis is shared once all atoms move. Inside the host's bands these are rough, since they rest mostly on the perfect crystal's force constants, and are no sharp lines. A small v is a vacancy.", "structure_in_r²SCAN": {"shape": "One N lies 0.92 Å from a 4-fold site of O, with 1 N at 1.39 Å, 3 Y at 2.28 to 2.48 Å and 1 O at 2.95 Å. One N lies 0.92 Å from a 4-fold site of O, with 1 N at 1.39 Å, 3 Y at 2.28 to 2.48 Å and 1 O at 2.95 Å. Those two atoms are 1.39 Å apart.", "point_group": "C2", "atoms_Å": {"N#1": "0.000 0.000 0.000", "N#2": "-0.914 -1.041 -0.002", "Y#3": "-0.455 -0.520 -2.172", "Y#4": "-0.515 2.122 1.112", "Y#5": "-0.396 -3.163 1.112", "Y#6": "-3.105 -0.801 1.126", "Y#7": "2.194 -0.238 1.124"}, "largest_force_left_eV/Å": 0.005}, "electrons_in_r²SCAN": {"net_spin_μB": 1, "moments_in_the_atoms'_spheres_μB": {"N#1": 0.32, "N#2": 0.32}, "least_gap_within_one_spin_at_the_k_point_eV": 1.05, "energies_of_other_net_spins_above_it_unrelaxed_eV": {"3 μB": 2.68}}, "top_of_the_host's_phonon_bands_in_r²SCAN": "619 cm⁻¹, from the force constants of a perfect cell of 160 sites. Those lack the long-range field of the longest longitudinal optical waves, which may lie higher, or in a gap. Without that field a gap among the optical bands can also close, and a mode in it then isn't listed.", "local_modes": [{"r²SCAN_wavenumber_cm⁻¹": 1062, "degeneracy": 1, "lies": "72% above the host's phonon bands", "motion": "It mainly stretches N#2–N#1.", "shares_of_its_kinetic_energy": {"N#1": 0.5, "N#2": 0.5}, "moves_for_a_longest_of_1": {"N#1": "0.65 0.75 0.12", "N#2": "-0.65 -0.75 0.12"}, "changes_of_bonds_with_those_moves": {"N#1–N#2": 1.98, "N#2–Y#3": 0.43, "N#2–Y#5": -0.57, "N#2–Y#6": -0.56, "N#1–Y#3": 0.44, "N#1–Y#4": -0.57, "N#1–Y#7": -0.56}, "direction_of_N#1's_move": "8° from a ⟨110⟩ direction", "isotopes_in_r²SCAN": [{"change": "¹⁵N in place of ¹⁴N at N#2 and N#1", "wavenumber_cm⁻¹": 1027, "shift_cm⁻¹": -35.8}], "by_method_cm⁻¹": {"r²SCAN": 1062, "HSE06": 1120, "PBEsol": 1086, "RPBE": 1050}, "methods'_range_as_%_of_their_mean": 6.5}], "light_atoms_in_r²SCAN": [{"atom": "N#2", "neighbours_Å": {"N#1": 1.385, "Y#3": 2.279, "Y#5": 2.451, "Y#6": 2.476}, "principal_axes": [{"axis": "-0.63 -0.74 0.22", "force_constant_eV/Å²": 31.5, "own_wavenumber_cm⁻¹": 782, "quartiles_cm⁻¹": [200, 610, 1060]}, {"axis": "0.10 0.20 0.97", "force_constant_eV/Å²": 8.8, "own_wavenumber_cm⁻¹": 413, "quartiles_cm⁻¹": [240, 430, 480]}, {"axis": "-0.77 0.64 -0.05", "force_constant_eV/Å²": 3.89, "own_wavenumber_cm⁻¹": 275, "quartiles_cm⁻¹": [240, 250, 260]}]}, {"atom": "N#1", "neighbours_Å": {"N#2": 1.385, "Y#3": 2.28, "Y#4": 2.451, "Y#7": 2.477}, "principal_axes": [{"axis": "-0.63 -0.74 -0.22", "force_constant_eV/Å²": 31.5, "own_wavenumber_cm⁻¹": 783, "quartiles_cm⁻¹": [200, 610, 1060]}, {"axis": "-0.11 -0.20 0.97", "force_constant_eV/Å²": 8.77, "own_wavenumber_cm⁻¹": 413, "quartiles_cm⁻¹": [240, 430, 480]}, {"axis": "-0.77 0.64 0.05", "force_constant_eV/Å²": 3.87, "own_wavenumber_cm⁻¹": 274, "quartiles_cm⁻¹": [240, 250, 260]}]}], "bonds_by_method_Å": {"N#1–N#2": {"r²SCAN": 1.385, "HSE06": 1.376, "PBEsol": 1.373, "RPBE": 1.391}}, "host_crystal": {"primitive_cell_Å": ["5.3045 5.3045 5.3045", "5.3045 -5.3045 -5.3045", "-5.3045 5.3045 -5.3045"], "supercell_matrices": {"80 sites": [[1, 0, 1], [0, 1, 1], [-1, -1, 0]]}}, "run_times": ["r²SCAN relaxation, force constants and local modes, in VASP, in the small cell (80 atoms): 2,871 s on 32 vCPUs (AMD EPYC).", "HSE06 relaxation and displacements, in VASP, in the small cell (80 atoms): 3,116 s on 32 vCPUs (Intel Xeon).", "PBEsol relaxation and displacements, in VASP, in the small cell (80 atoms): 1,029 s on 16 vCPUs (Intel Xeon).", "RPBE relaxation and displacements, in VASP, in the small cell (80 atoms): 1,175 s on 16 vCPUs (AMD EPYC).", "r²SCAN single point at another spin, in VASP, in the small cell (80 atoms): 247 s on 16 vCPUs (Intel Xeon)."]}